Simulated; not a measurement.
{"reaction": "In(CH3)3 + BBr3 → In(CH3)2Br + BBr2CH3", "what": "Exchange of ligands in the gas: CH3 on In changes places with Br on the B of BBr3.", "about": "One reaction of two uncharged molecules in the gas. The first is a precursor for atomic layer or chemical vapour deposition, a fragment of one or the product of its earlier exchanges, and the other a co-reactant, etchant, by-product or radical that it may meet. Such reactions run where doses overlap, and are only analogues of those on a surface. The reaction was listed by rule, so the same pair may react faster in another way, and its molecules may never have been made. Each is taken as a monomer, though some, such as BH3 and many of Al's, dimerise. Formulas show which atoms are joined, and no multiple bonds.", "method": {"program": "PySCF 2.15.1, in Gaussian basis sets with density fitting. Elements beyond Kr have scalar-relativistic core potentials, and lighter ones no relativity.", "search": "The learned potential OrbMol-v2 searched each molecule's shapes, conformers and spins. It sought the path from random guesses with the bonds half made, and by drawing the free molecules together, and followed each saddle down on both sides. Isomers of one complex are taken to interconvert freely.", "structures": "The lowest few forms of each molecule and the lowest path's saddles were relaxed in ωB97X-D3(BJ), in def2-TZVP with def2-SVP on C and H. So were that path's intermediates, and the reactants' complex and the deepest one where the potential binds them by over 34 kJ/mol, in one whole spin. That functional also gave the harmonic vibrations (by finite differences), the dipoles, the Mayer bond orders and the Hirshfeld charges, whose free atoms are spherical, spin-restricted Hartree–Fock ones.", "energies": "Single points on those structures in def2-TZVPD, with no counterpoise correction. ωB97M-V is the main method, and each molecule has the spin that is lowest in it. Open shells are unrestricted, and so is a singlet saddle, pair's complex or molecule with a partly filled d shell, where ωB97X-D3(BJ) finds that lower. Those states were tested for stability only in that functional, from which the others start. The d⁰ molecules of Cr, Ru and Os were tested too, unless a doubt says otherwise, but are taken as open shells only where all four functionals prefer that by 8 kJ/mol or more, since exact exchange favours it. Other singlet molecules are restricted and untested. r²SCAN has no exact exchange, and usually puts barriers too low. Spin–orbit coupling is left out, but for the levels of free O, OH and halogen atoms, which are from separate first-order PBE0 runs in our DFT code.", "CCSD(T)": "On restricted Hartree–Fock orbitals with a frozen core, in def2-TZVPP, plus MP2's change on going to def2-QZVPP. It isn't extrapolated to a complete basis. Transition metals' outer s and p shells, and the d shells of Ga to Br and In to I, are correlated in these valence bases with no counterpoise correction, which overbinds their saddles and complexes (by up to 26 kJ/mol, or 39%, in a few tests in MP2).", "thermal_terms": "Ideal gases at 1 bar, of rigid rotors with unscaled harmonic vibrations, each in one conformer. The entropy of modes under about 100 cm⁻¹ is damped by Grimme's formula. All the methods share these terms.", "rates": "Transition-state theory from the free reactants over each saddle, with Eckart's tunnelling. That is in series with their meeting, as hard spheres 5 Å across, and with the products' parting, by detailed balance with such a meeting (or for a single product, with its falling apart at kT/h). They're forward rates, in the limit of high pressure, with any complex in a steady state. An error of 10 kJ/mol changes one eightfold at 300 °C. The shared entropies' error can be tenfold too, and isn't in the spread."}, "known_errors": ["Against measurements on small molecules, ωB97M-V missed three of our five marks. Its reaction enthalpies are off by 7 kJ/mol on average (8%) in 27 cases with no transition metal, which passed, and by 20 (24%) in 14 with one, which missed. Its 16 rates of abstraction are off threefold on average, which passed. Its 12 other rates are off twentyfold, and their changes between like cases by 106%, which missed. The worst are its only two of transition metals: Ti(NMe2)4 with NH3 is ten million times too slow, for no known reason, and Fe(CO)4 with H2, which changes spin, 20,000 times too fast. Its 20 activation energies are off by 7 kJ/mol (42%), which missed. In that order CCSD(T), which lacks that Ti case, is off by 6%, 16%, elevenfold, eightfold and 21%. Four more cases have no calculated rate. Nearly all the rates are of silanes and germanes, and none is of Mo, W, Ru, Rh or Ir, nor of an exchange between centres, a silylation, an addition to an oxo or a transfer of O.", "In 47 random cases with a rate, most of them small, a separate search from other random starts gave one over ten times higher in 1 (2%), by 300,000 times, and over ten times lower in 2.", "DFT refines only the potential's lowest saddle for a stage, unless that fails. "], "molecules": {"In(CH3)3": {"spin": "singlet", "reacting_bonds": ["In–C 2.15 Å, order 1.03"], "charges_e": ["In +0.60"], "dipole_D": 0.01, "symmetry_number": 6}, "BBr3": {"spin": "singlet", "reacting_bonds": ["B–Br 1.89 Å, order 1.38"], "charges_e": ["B +0.09"], "dipole_D": 0.0, "symmetry_number": 6}, "In(CH3)2Br": {"spin": "singlet", "reacting_bonds": ["In–Br 2.49 Å, order 0.93"], "charges_e": ["In +0.59"], "dipole_D": 3.8, "symmetry_number": 2}, "BBr2CH3": {"spin": "singlet", "reacting_bonds": ["B–C 1.55 Å, order 1.23"], "charges_e": ["B +0.14"], "dipole_D": 1.53, "symmetry_number": 2}}, "reaction_enthalpy_at_298_K_kJ_mol": {"ωB97M-V": -131.4, "PW6B95-D3(BJ)": -132.2, "PBE0-D3(BJ)": -132.3, "r²SCAN-D4": -133.9, "CCSD(T)": -126.8, "range": "7.1 kJ/mol, 5% of their mean size", "signs": "agree"}, "of_which_zero_point_kJ_mol": 6.4, "reaction_entropy_at_298_K_J_mol_K": 1.5, "ωB97M-V_reaction_free_energy_at_1_bar_kJ_mol": {"100 °C": -131.9, "200 °C": -131.8, "300 °C": -131.7, "400 °C": -131.5}, "paths": [{"whole_spin": "singlet", "tries": 128, "path": "The lowest found. A lower one may exist.", "stages": [{"imaginary_mode_cm-1": "311i", "enthalpy_over_the_free_reactants_at_298_K_kJ_mol": {"ωB97M-V": 12.6, "PW6B95-D3(BJ)": 12.2, "PBE0-D3(BJ)": 10.9, "r²SCAN-D4": 11.0, "range": "1.7 kJ/mol, 15% of their mean size", "signs": "agree"}, "of_which_zero_point_kJ_mol": 5.3, "entropy_at_298_K_J_mol_K": -187.3, "parting": ["In–C 2.23 Å, order 0.79", "B–Br 1.97 Å, order 1.13"], "forming": ["In–Br 2.83 Å, order 0.24", "B–C 2.51 Å, order 0.27"], "charge_on_the_first_reactants_atoms_e": -0.05, "structure_Å": "In 0.00 0.00 0.00; C -1.85 -1.18 0.38; H -2.45 -0.34 -0.03; H -1.97 -2.02 -0.32; H -2.32 -1.42 1.34; C 0.51 1.53 1.40; H 1.36 1.20 2.02; H -0.34 1.74 2.07; H 0.79 2.46 0.88; C 0.47 -0.18 -2.08; H 0.36 -1.23 -2.40; H -0.22 0.44 -2.68; H 1.50 0.14 -2.29; Br -1.01 -4.01 1.61; B -0.14 -2.33 1.81; Br -0.33 -1.34 3.44; Br 1.60 -2.16 0.90"}], "lowest_complexes_found": [{"what": "the products' complex", "enthalpy_over_the_free_reactants_at_298_K_kJ_mol": {"ωB97M-V": -177.2, "PW6B95-D3(BJ)": -176.8, "PBE0-D3(BJ)": -182.9, "r²SCAN-D4": -178.4, "range": "6.1 kJ/mol, 3% of their mean size", "signs": "agree"}, "entropy_at_298_K_J_mol_K": -187.0, "parting": ["In–C 3.97 Å, order 0.00", "B–Br 2.12 Å, order 0.84"], "forming": ["In–Br 2.69 Å, order 0.46", "B–C 1.58 Å, order 1.28"], "other_bonds_between_the_two": ["In–Br 2.69 Å, order 0.45", "H–B 2.24 Å, order 0.12"], "charge_on_the_first_reactants_atoms_e": 0.17}]}], "rates": {"°C": [100, 200, 300, 400], "log10_rate_constant_cm3_per_molecule_and_s": {"ωB97M-V": [-18.0, -17.4, -17.1, -16.8], "PW6B95-D3(BJ)": [-17.9, -17.4, -17.0, -16.8], "PBE0-D3(BJ)": [-17.7, -17.3, -16.9, -16.7], "r²SCAN-D4": [-17.7, -17.3, -16.9, -16.7], "range": [0.3, 0.1, 0.2, 0.1]}, "ωB97M-V_log10_chance_per_collision": [-8.3, -7.8, -7.5, -7.3], "ωB97M-V_limited_at_300_°C_by": "a saddle", "ωB97M-V_tunnelling_factor_at_the_highest_saddle": [1.1, 1.0, 1.0, 1.0]}, "run_times": ["search over shapes, conformers and spins, with the learned potential OrbMol-v2, 4 runs (4 to 13 atoms): 14 to 25 s each on 4 vCPUs (AMD EPYC).", "ωB97X-D3(BJ) relaxations and vibrations, and single points in four functionals, in PySCF (13 atoms): 356 s on 4 vCPUs (AMD EPYC).", "ωB97X-D3(BJ) relaxations and vibrations, and single points in four functionals, in PySCF, 3 runs (4 to 10 atoms): 130 to 288 s each on 8 vCPUs (AMD EPYC, Intel Xeon).", "search for a reaction's path, with the learned potential OrbMol-v2, 2 runs (17 atoms): 410 to 540 s each on 16 vCPUs (AMD EPYC).", "ωB97X-D3(BJ) saddle search and vibrations, and single points in four functionals, in PySCF (17 atoms): 1,432 s on 16 vCPUs (AMD EPYC).", "ωB97X-D3(BJ) relaxation of a complex, its vibrations, and single points in four functionals, in PySCF (17 atoms): 1,869 s on 16 vCPUs (AMD EPYC).", "CCSD(T) in a triple-zeta basis, and MP2 in that and a quadruple-zeta one, in PySCF, 3 runs (4 to 13 atoms): 186 to 517 s each on 8 vCPUs (AMD EPYC).", "CCSD(T) in a triple-zeta basis, and MP2 in that and a quadruple-zeta one, in PySCF (10 atoms): 348 s on 16 vCPUs (AMD EPYC)."]}